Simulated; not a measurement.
{"property": "local vibrational modes of a defect", "host": "α-quartz SiO₂", "formula": "SiO2", "defect": "S on a site of O paired with Zr on a site of Si", "symbol": "S_O–Zr_Si", "charge": "+3", "space_group_of_the_host": "P3_221", "series": ["Local modes of S on a site of O paired with another defect, in α-quartz SiO₂", "Local modes of S_O–Zr_Si in α-quartz SiO₂, by charge", "Local modes of S_O–Zr_Si(+3) across hosts"], "method": "Every value is calculated by DFT, and not measured, in the plane-wave PAW program VASP 6.6.1, and is in the meta-GGA r²SCAN unless it's under another method's name. The cell has 72 sites, on the lattice of r²SCAN in our DFT code, with one mean-value k-point, a cutoff of 500 eV and the PAW files O_GW_new, S_GW, Si and Zr_sv_GW. Its charge has a uniform background, and its forces no correction for that. Each run began with a rough one in PBEsol, from neutral atoms, whose mismatch in charge can set off a BRMIX warning there. The form and spin that it starts from were the lowest at this charge in HSE06, in a search of many sites, shapes and spins in our DFT code, on an earlier build, in which this charge is stable for some Fermi levels. That leaves out states whose carrier spreads into the host's bands. Such a search misses a lower form in about 4% of cases. r²SCAN relaxed that start, and moved the light atom (S#1) by ±0.02 Å along three axes. The other force constants began as the perfect supercell's in r²SCAN, with guessed springs for new bonds. Those that a local mode needs were then calculated, by further moves along it, until at least 95% of it lay along calculated moves. That analysis is by our own code. To compare methods, the screened hybrid HSE06 and the GGAs PBEsol and RPBE were each set to relax the defect in that cell, and to move it there along the highest of those modes, up to three (only the highest of a degenerate set), allowing for a small change in their shape. All keep that one lattice. Each method's own would change its values. There is no dispersion term, spin–orbit coupling, temperature or zero-point expansion of the lattice.", "lab_check": "For modes of heavier atoms, r²SCAN passed a check against 45 measured lines in semiconductors, with none in an oxide. It found no mode for one. Its harmonic values of the rest were 2.0% off on average and 9% at worst, and its changes between defects in one host were 8% off, with the right sign in 269 of the 270 that were over 3%. HSE06 was about 2% off, and PBEsol and RPBE 3 to 4% too low. Over both H and heavier atoms, 45 isotope shifts were 4.6% off. Most of the measured lines were read in abstracts, reviews and tables, and no mode in a gap of the host's bands was among them.", "known_error": "In 95 defects in oxides, nitrides and other crystals with wide gaps, a cell of about twice this size changed local modes by 0.5% on average and 2.6% at most, but for one that relaxed otherwise. A 2×2×2 k-mesh changed those of about 120 defects by 0.2% on average and 3% at most. Harder PAW files at 950 eV changed 115 defects' modes by 0.5% on average and 7% at most. Moving every atom changed three defects' by at most 0.2%. A mode near a band's edge can count as local in one cell and not in another, and one can be missed if it's weakly localised, above all in a gap, or if it lies mostly on a displaced neighbour. Under 1,000 cm⁻¹ HSE06's values, which come from its forces, are now and then rough. ", "definitions": "A local mode here lies outside the perfect crystal's phonon bands (over 1% above their top, or in a gap and 2.5% clear of them), and has at least 30% of its kinetic energy on the light atoms and their neighbours. The defect's other atoms may have modes of their own, which are given apart, and only where they were calculated and lie over 2% above the bands. The point group is that of the atoms within about 3 Å of the defect, to 0.05 Å. Modes that it makes degenerate are given as one, at their mean, since the cell's shape and its k-points can split them, and can lower the point group too. Wavenumbers are harmonic unless they're called anharmonic, and are for each element's commonest isotope. Whether a mode shows in infrared absorption or Raman scattering isn't calculated. A light atom's force constants and own wavenumbers are with every other atom held, along its three principal axes, and aren't lines of a spectrum. Its quartiles are those of the wavenumbers among which its kinetic energy along that axis is shared once all atoms move. Inside the host's bands these are rough, since they rest mostly on the perfect crystal's force constants, and are no sharp lines. A small v is a vacancy.", "notes": ["In the search this charge was not stable in r²SCAN, so it may not occur in equilibrium."], "structure_in_r²SCAN": {"shape": "One S lies between the sites, with 1 O at 1.60 Å and 1 Si at 2.30 Å. One Zr lies between the sites, with 6 O at 1.89 to 2.48 Å. A 2-fold site of O is empty, 1.11 Å from the S and 3.49 Å from the Zr. A 4-fold site of Si is empty, 1.68 Å from the S and 2.09 Å from the Zr. The two empty sites are 1.62 Å apart. Those two atoms are 3.76 Å apart.", "point_group": "C1", "atoms_Å": {"S#1": "0.000 0.000 0.000", "O#2": "-0.381 0.220 -1.539", "Si#3": "-0.028 -2.133 0.871", "Zr#4": "-3.528 -0.162 -1.284"}, "largest_force_left_eV/Å": 0.007}, "electrons_in_r²SCAN": {"net_spin_μB": 1, "moments_in_the_atoms'_spheres_μB": {"S#1": 0.48, "O#2": 0.15}, "least_gap_within_one_spin_at_the_k_point_eV": 2.1, "energies_of_other_net_spins_above_it_unrelaxed_eV": {"3 μB": 4.1}}, "top_of_the_host's_phonon_bands_in_r²SCAN": "1226 cm⁻¹, from the force constants of a perfect cell of 144 sites. Those lack the long-range field of the longest longitudinal optical waves, which may lie higher, or in a gap. Without that field a gap among the optical bands can also close, and a mode in it then isn't listed.", "local_modes": [{"r²SCAN_wavenumber_cm⁻¹": 891, "degeneracy": 1, "lies": "in the gap between the host's phonon bands, from 861 to 1062 cm⁻¹, but so near them that the longest longitudinal optical waves, which the cell lacks, may reach it", "motion": "It mainly stretches O#2–S#1.", "shares_of_its_kinetic_energy": {"O#2": 0.61, "S#1": 0.23}, "moves_for_a_longest_of_1": {"S#1": "0.09 -0.10 0.42", "O#2": "-0.12 0.34 -0.93", "Si#3": "0.04 0.08 0.00"}, "changes_of_bonds_with_those_moves": {"S#1–O#2": 1.41, "S#1–Si#3": -0.32}, "direction_of_S#1's_move": "18° from the c axis", "isotopes_in_r²SCAN": [{"change": "³⁴S in place of ³²S at S#1", "wavenumber_cm⁻¹": 885, "shift_cm⁻¹": -5.9}, {"change": "¹⁸O in place of ¹⁶O at O#2", "no_value": "It then mixes with other modes, or no longer counts as local."}], "by_method_cm⁻¹": {"r²SCAN": 891, "HSE06": 943, "PBEsol": 867, "RPBE": 842}, "methods'_range_as_%_of_their_mean": 11.5}], "light_atoms_in_r²SCAN": [{"atom": "S#1", "neighbours_Å": {"O#2": 1.6, "Si#3": 2.304}, "angle_between_them_°": 119, "principal_axes": [{"axis": "0.22 -0.23 0.95", "force_constant_eV/Å²": 34.2, "own_wavenumber_cm⁻¹": 539, "quartiles_cm⁻¹": [180, 280, 870]}, {"axis": "0.26 0.95 0.17", "force_constant_eV/Å²": 12.5, "own_wavenumber_cm⁻¹": 326, "quartiles_cm⁻¹": [190, 320, 370]}, {"axis": "0.94 -0.21 -0.27", "force_constant_eV/Å²": 3.46, "own_wavenumber_cm⁻¹": 172, "quartiles_cm⁻¹": [130, 170, 180]}]}], "bonds_by_method_Å": {"S#1–O#2": {"r²SCAN": 1.6, "HSE06": 1.583, "PBEsol": 1.609, "RPBE": 1.622}}, "host_crystal": {"primitive_cell_Å": ["4.9192 0.0000 0.0000", "-2.4596 4.2602 0.0000", "0.0000 0.0000 5.4160"], "supercell_matrices": {"72 sites": [[-1, -2, -1], [1, 2, -1], [2, 0, -1]]}}, "run_times": ["r²SCAN relaxation, force constants and local modes, in VASP, in the small cell (72 atoms): 5,977 s on 16 vCPUs (AMD EPYC).", "HSE06 relaxation and displacements, in VASP, in the small cell (72 atoms): 6,536 s on 32 vCPUs (AMD EPYC).", "PBEsol relaxation and displacements, in VASP, in the small cell (72 atoms): 1,443 s on 16 vCPUs (Intel Xeon).", "RPBE relaxation and displacements, in VASP, in the small cell (72 atoms): 1,718 s on 16 vCPUs (Intel Xeon).", "r²SCAN single point at another spin, in VASP, in the small cell (72 atoms): 130 s on 16 vCPUs (Intel Xeon)."]}